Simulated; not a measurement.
{"series": "Core-level shifts of the host's atoms around an interstitial guest in diamond", "what_changes": "the guest and the charge, and with them at times the shape or the kind of site", "about": "These values are gathered from the members' own records, and the series may have further members that aren't given here. A pair of members is compared in the methods that have both. The methods disagree on it if two put it in opposite orders, each by more than any stated margin, and it's otherwise too close to tell if one is within that margin. Signs are counted likewise. A percentage is null where the mean size is within the margin. Agreement between methods doesn't show that they're right.", "quantities": [{"quantity": "the C 1s shift of the defect's own C, or else of the one whose bonds it changes most, or if our count of bonds finds none, of the one within 5.5 Å that has the largest initial-state shift, against its own site in the perfect crystal (or, if it's on none, the mean of the sites), in eV", "methods_and_checks": ["Each is a ΔSCF shift in VASP, with a whole core hole, on r²SCAN's structure in a cell of 216 sites, and is positive for a higher binding energy. A small v is a vacancy. This method missed its lab check: r²SCAN's shifts of hosts' atoms were a mean 56% off those measured for the same bonds at surfaces, at interfaces and in films, mostly too large at charged defects and too small at neutral ones, and its shifts of guests were 89% off. That of Si–H in silicon had the wrong sign, and no metal's line was checked. With one k-point, atoms that should be alike beside a deep defect in silicon can differ in their places and shifts, and the most shifted of them is the one given. This host has shown the same error."], "members": [{"member": "H_i(-1)", "note": "The C is on or near a site of its own, 1.2 Å from the nearest part of the defect, and has 1 H at 1.16 Å and 3 C at 1.47 Å.", "r²SCAN": -3.92, "HSE06": -4.15, "PBEsol": -3.79}, {"member": "N_i(-1)", "note": "The C is on or near a site of its own, 1.3 Å from the nearest part of the defect, and has 1 N at 1.27 Å and 2 C at 1.40 Å.", "r²SCAN": -5.37, "HSE06": -5.63, "PBEsol": -5.14}, {"member": "O_i(0)", "note": "The C is on or near a site of its own, 1.3 Å from the nearest part of the defect, and has 1 O at 1.27 Å and 3 C at 1.48 to 1.54 Å.", "r²SCAN": 0.71, "HSE06": 0.68, "PBEsol": 0.69}], "agreement": {"margin": 0.1, "all methods": {"on_each_member's_sign": {"agree": 3, "disagree": 0}, "on_each_pair's_order": {"agree": 3, "disagree": 0}}, "HSE06 against r²SCAN": {"on_each_member's_sign": {"agree": 3, "disagree": 0}, "on_each_pair's_order": {"agree": 3, "disagree": 0}, "mean_difference": -0.173, "mean_absolute_difference_as_percent_of_the_mean_size": 5.2, "mean_absolute_difference_in_changes_between_members_as_percent_of_their_mean_size": 3.8}, "PBEsol against r²SCAN": {"on_each_member's_sign": {"agree": 3, "disagree": 0}, "on_each_pair's_order": {"agree": 3, "disagree": 0}, "mean_difference": 0.113, "mean_absolute_difference_as_percent_of_the_mean_size": 3.8, "mean_absolute_difference_in_changes_between_members_as_percent_of_their_mean_size": 4.1}}}]}